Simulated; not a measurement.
{"series": "Adsorption of the compounds MMe3 on hydroxylated α-Al₂O₃(0001), with 5.1 terminal OH and 5.1 bridging OH per nm²", "what_changes": "the central atom M", "about": "These values are gathered from the members' own records, and the series may have further members that aren't given here. A pair of members is compared in the methods that have both. The methods disagree on it if two put it in opposite orders, each by more than any stated margin, and it's otherwise too close to tell if one is within that margin. Signs are counted likewise. A percentage is null where the mean size is within the margin. Agreement between methods doesn't show that they're right.", "quantities": [{"quantity": "adsorption energy, in eV", "methods_and_checks": ["Plane-wave PAW DFT, with one adsorbate in a periodic slab's cell. A learned potential proposed the poses, r²SCAN+rVV10 relaxed the best, and the other functionals took its lowest structure, which they relaxed again on metals and left as it was elsewhere, so another form may be lower in them. Each value is for the lowest structure found in which the adsorbate stays whole, counted from the clean slab and the free adsorbate, and is negative for binding. A member that reacted in every start, or in effect in its lowest structure, is missing. Reactions weren't searched for and no barrier was calculated, so a member with no remark on a lower product may be only metastable too. Members can also differ in their cell, as each one's coverage shows, and unlike surfaces in their slab's thickness and in how fully they're ended."], "members": [{"member": "AlMe3", "note": "0.7 per nm²; Al bonded to the surface's O at 1.91 Å, with 1 O–H bond of the slab opened; counted from the monomer, though its vapour can be largely dimers; its class is unchecked against measurements", "r²SCAN+rVV10": -1.6, "rev-vdW-DF2": -1.37, "RPBE-D3": -1.34, "HSE06-D3": -1.57, "ωB97M-V": -1.57}, {"member": "GaMe3", "note": "0.7 per nm²; Ga bonded to the surface's O at 2.10 Å; its class is unchecked against measurements", "r²SCAN+rVV10": -1.0, "rev-vdW-DF2": -0.75, "RPBE-D3": -0.74, "HSE06-D3": -0.99, "ωB97M-V": -0.95}, {"member": "InMe3", "note": "0.7 per nm²; C bonded to the surface's Al at 2.11 Å, with 1 In–C bond much stretched, with 1 O–H bond of the slab opened; its class is unchecked against measurements; its own record has a doubt", "r²SCAN+rVV10": -1.13, "rev-vdW-DF2": -0.87, "RPBE-D3": -0.81, "HSE06-D3": -1.08, "ωB97M-V": -0.98}], "agreement": {"margin": 0.05, "all methods": {"on_each_member's_sign": {"agree": 3, "disagree": 0}, "on_each_pair's_order": {"agree": 2, "disagree": 0, "too_close_to_tell": 1}}, "rev-vdW-DF2 against r²SCAN+rVV10": {"on_each_member's_sign": {"agree": 3, "disagree": 0}, "on_each_pair's_order": {"agree": 3, "disagree": 0}, "mean_difference": 0.247, "mean_absolute_difference_as_percent_of_the_mean_size": 19.8, "mean_absolute_difference_in_changes_between_members_as_percent_of_their_mean_size": 5.0}, "RPBE-D3 against r²SCAN+rVV10": {"on_each_member's_sign": {"agree": 3, "disagree": 0}, "on_each_pair's_order": {"agree": 3, "disagree": 0}, "mean_difference": 0.28, "mean_absolute_difference_as_percent_of_the_mean_size": 22.5, "mean_absolute_difference_in_changes_between_members_as_percent_of_their_mean_size": 10.0}, "HSE06-D3 against r²SCAN+rVV10": {"on_each_member's_sign": {"agree": 3, "disagree": 0}, "on_each_pair's_order": {"agree": 3, "disagree": 0}, "mean_difference": 0.03, "mean_absolute_difference_as_percent_of_the_mean_size": 2.4, "mean_absolute_difference_in_changes_between_members_as_percent_of_their_mean_size": 6.7}, "ωB97M-V against r²SCAN+rVV10": {"on_each_member's_sign": {"agree": 3, "disagree": 0}, "on_each_pair's_order": {"agree": 2, "disagree": 0, "too_close_to_tell": 1}, "mean_difference": 0.0767, "mean_absolute_difference_as_percent_of_the_mean_size": 6.2, "mean_absolute_difference_in_changes_between_members_as_percent_of_their_mean_size": 20.0}}}]}